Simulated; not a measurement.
{"property": "cleavage with guests", "host": "Cu", "host_structure": "fcc", "plane": "(1 0 0)", "guest": "Li on Cu sites", "coverage": "3.92 per nm², which is 1 in 4 of the plane's own cells", "series": ["The cleavage of fcc Cu on (1 0 0), with guests on Cu sites, 1 in 4 cells", "The cleavage of fcc Cu on (1 0 0), with Li on Cu sites"], "definition": "The guests lie in an ordered sheet at the cut. The work of separation is the energy to part the crystal at a cut, per unit area, and so is the sum of the two new faces' energies. The rigid one moves the two sides apart with no atom relaxed, and the traction is its slope with the opening. The relaxed work's change for each guest is the guest's energy on the new face less that in the crystal, which is the segregation energy in Rice and Wang's theory of embrittlement. A negative one weakens the crystal. The number of guests is fixed, as in a fast fracture, and every cell is neutral. The relaxed work takes them from their lowest form in the crystal to their lowest on a face, and the rigid one parts the crystal as it has relaxed around them. The rigid values are those of one cut. The cut one layer further along, or one that leaves the guests on the other half, can be weaker. Other defects of the same atoms in the crystal, such as an interstitial guest beside a vacancy, weren't searched, and may be lower. The z axis is the plane's normal, so a slab's upper face is (1 0 0).", "method": "r²SCAN in VASP 6.6.1 (a patched build), on 32 sites that are 14.3 Å thick, in a cell of 5.05 × 5.05 Å, with about 12.5 Å of vacuum once they're apart. The learned potential PET-MAD ranked the plane's cuts, of which r²SCAN's lowest was taken, and searched the clean faces for a reconstruction in this cell. It then relaxed the guest from the faces' outermost Cu sites, and from each sort of Cu site in the crystal, in 22 relaxations. r²SCAN relaxed the lowest forms, and every value and structure here is DFT's. In the crystal the plane's lattice and the cell's lean were held, and its height relaxed on the coarser mesh, so the traction at no opening isn't quite zero. The guest was given no moment of its own in its relaxations. Proposed forms in which a layer peels off, or a whole dense plane of a clean face slides onto other sites, were left out, since in a metastable crystal they begin another phase. The slab's middle, with 8 of its atoms, was held as in the crystal. The rest was relaxed on 36 k-points, and the energy is on 121 k-points, with Methfessel–Paxton smearing of 0.3 eV and, where its faces differ, a dipole correction. A relaxation had that only if the slab has a gap and its two vacuum levels differ by over 1 eV. The closed cell has the same points in the plane, and its cut was opened by lengthening its third vector, with fewer points along that as it opens, which can move the curve's tail by up to 3% of the work. All values are from plane waves to 600 eV and the PAW datasets Cu_GW and Li_sv_GW. Stresses were corrected for the basis's Pulay stress. The clean cells were run without spin. PBEsol, RPBE and r²SCAN+rVV10 repeated the key energies, and the traction at r²SCAN's peak, as single points on its structures, strained to their own lattices, but for r²SCAN+rVV10, which is on r²SCAN's. The other functionals had the starting moments of r²SCAN's magnetic states, and tried no others. Bader's charges are from critic2. Neighbours are listed out to 3.08 Å, or to 1.22 times the nearest one's distance if that is more, and gaps are those on the k-mesh. There is no spin–orbit coupling, zero-point motion or temperature.", "known_errors": "On the cases calculated so far, the main method missed its check against published measurements, most of them taken from abstracts or at second hand: against solutes' measured enthalpies of segregation to elements' surfaces, the sign was right in 63 of 69. The size was off by 85% (0.33 eV) at the median of 30, and typically 1.7 times the measured one, and the order was right in 87% of the pairs whose measurements differ by over 30%. In a few tests, a finer k-mesh, a thicker slab or single points in a second code, our DFT code, moved a guest's change in the relaxed work by about 0.01 eV, or under 1% of its cell's work. A harder search of 9 random cases moved none by over 0.01 eV. Those forms are included, but a face, or a guest on a site, may have a lower one too. The changes in the rigid work and the traction depend far more on the guest's form, and on how it lies to the cut: with N in AlN, two equally low forms give the first as 0.0 and −1.0 eV. ", "change_in_the_relaxed_work_eV_per_guest": {"r2SCAN": -0.64, "PBEsol": -0.64, "RPBE": -0.41, "r2SCAN+rVV10": -0.74}, "agreement_on_that_change": "The methods agree on the sign. They span 0.33 eV, or 54% of their mean size.", "change_in_the_relaxed_work_percent": {"r2SCAN": -11.6, "PBEsol": -11.1, "RPBE": -9.7, "r2SCAN+rVV10": -11.5}, "change_in_the_rigid_work_eV_per_guest": {"r2SCAN": -0.46, "PBEsol": -0.48, "RPBE": -0.32, "r2SCAN+rVV10": -0.55}, "change_in_the_peak_traction_percent": {"r2SCAN": -12.0, "PBEsol": -11.7, "RPBE": -10.7, "r2SCAN+rVV10": -11.8}, "agreement_on_the_traction's_change": "The methods agree on the sign. They span 1.3 percentage points, or 11% of their mean size.", "relaxed_work_of_separation_J_per_m2": {"with_guests": {"r2SCAN": 3.08, "PBEsol": 3.24, "RPBE": 2.25, "r2SCAN+rVV10": 3.61}, "clean": {"r2SCAN": 3.48, "PBEsol": 3.64, "RPBE": 2.49, "r2SCAN+rVV10": 4.07}}, "peak_traction_GPa": {"with_guests": {"r2SCAN": 20.7, "PBEsol": 22.0, "RPBE": 16.3, "r2SCAN+rVV10": 22.3}, "clean": {"r2SCAN": 23.5, "PBEsol": 24.9, "RPBE": 18.2, "r2SCAN+rVV10": 25.2}}, "cut": {"bonds_broken_in_the_cell": "16 Cu–Cu of 2.53 Å", "outermost_atoms": "4 Cu on both faces", "gap_between_its_atomic_planes_ang": 1.79}, "perfect_crystal_r2SCAN": {"space_group": "Fm-3m (225)", "conventional_cell_to_which_the_indices_refer": {"a_ang": 3.573}, "atoms": [{"element": "Cu", "neighbours_ang": "12 Cu at 2.527", "bader_charge_e": 0.0}]}, "guest_in_the_crystal_r2SCAN": {"distance_from_the_cut's_middle_ang": 0.9, "neighbours_ang": "4 Cu at 2.527, 8 Cu at 2.544", "bader_charge_e": 0.84, "expansion_along_the_normal_ang": 0.04, "starts_on_the_coarser_mesh": [{"start": "one of the search's", "ended": "as the one given"}], "structure": {"cell_ang": [[5.053, 0.0, 0.0], [0.0, 5.053, 0.0], [0.0, 0.0, 14.33]], "atoms_ang": ["Cu 1.270 1.270 0.907", "Cu 2.527 2.527 2.717", "Cu 3.793 3.793 4.481", "Cu 5.053 5.053 6.269", "Cu 6.314 6.314 8.058", "Cu 7.580 7.580 9.821", "Cu 8.837 8.837 11.632", "Cu 1.270 3.784 0.907", "Cu 2.527 5.053 2.691", "Cu 3.793 6.314 4.481", "Cu 5.053 7.580 6.269", "Cu 6.314 8.846 8.058", "Cu 7.580 10.107 9.848", "Cu 8.837 11.376 11.632", "Cu 10.107 12.634 13.434", "Cu 3.784 1.270 0.907", "Cu 5.053 2.527 2.691", "Cu 6.314 3.793 4.481", "Cu 7.580 5.053 6.269", "Cu 8.846 6.314 8.058", "Cu 10.107 7.580 9.848", "Cu 11.376 8.837 11.632", "Cu 12.634 10.107 13.434", "Cu 3.784 3.784 0.907", "Cu 5.053 5.053 2.671", "Cu 6.314 6.314 4.481", "Cu 7.580 7.580 6.269", "Cu 8.846 8.846 8.058", "Cu 10.107 10.107 9.868", "Cu 11.376 11.376 11.632", "Cu 12.634 12.634 13.434", "Li 10.107 10.107 13.434"]}}, "guest_on_a_face_r2SCAN": {"face": "upper", "height_over_the_host's_outermost_atom_ang": 0.51, "neighbours_ang": "4 Cu at 2.588, 4 Cu at 2.848", "bader_charge_e": 0.87, "work_function_eV": {"upper_face": 3.87, "lower_face": 4.56}, "starts_on_the_coarser_mesh": [{"start": "one of the search's", "ended": "as the one given"}], "structure": {"cell_ang": [[5.053, 0.0, 0.0], [0.0, 5.053, 0.0], [0.0, 0.0, 25.0]], "atoms_ang": ["Cu 1.266 1.266 6.281", "Cu 2.527 2.527 8.018", "Cu 3.790 3.790 9.815", "Cu 5.054 5.054 11.610", "Cu 6.317 6.317 13.397", "Cu 7.580 7.581 15.191", "Cu 8.854 8.854 16.987", "Cu 1.266 3.788 6.281", "Cu 2.527 5.054 8.016", "Cu 3.790 6.317 9.815", "Cu 5.054 7.581 11.610", "Cu 6.317 8.844 13.397", "Cu 7.580 10.107 15.189", "Cu 8.854 11.360 16.987", "Cu 10.107 12.634 18.656", "Cu 3.788 1.266 6.281", "Cu 5.054 2.527 8.016", "Cu 6.317 3.790 9.815", "Cu 7.580 5.054 11.610", "Cu 8.844 6.317 13.397", "Cu 10.107 7.581 15.189", "Cu 11.360 8.854 16.987", "Cu 12.634 10.107 18.656", "Cu 3.788 3.788 6.281", "Cu 5.054 5.054 8.017", "Cu 6.317 6.317 9.815", "Cu 7.580 7.581 11.610", "Cu 8.844 8.844 13.397", "Cu 10.107 10.107 15.198", "Cu 11.360 11.360 16.987", "Cu 12.634 12.634 18.710", "Li 10.107 10.107 19.217"]}}, "clean_slab_r2SCAN": {"work_function_eV": 4.56, "largest_move_from_the_crystal's_sites_ang": 0.03}, "rigid_opening_with_guests_r2SCAN": {"columns": ["opening_ang", "energy_J_per_m2", "traction_GPa"], "rows": ["0 | 0.0 | 0.22", "0.25 | 0.218 | 15.5", "0.45 | 0.579 | 20.0", "0.6 | 0.888 | 20.7", "0.65 | 0.992 | 20.7", "0.9 | 1.489 | 18.8", "1.4 | 2.254 | 12.1", "2.2 | 2.876 | 4.55", "apart | 3.224 | –"]}, "rigid_opening_clean_r2SCAN": {"columns": ["opening_ang", "energy_J_per_m2", "traction_GPa"], "rows": ["0 | 0.0 | 0.1", "0.25 | 0.249 | 17.7", "0.45 | 0.664 | 22.7", "0.58 | 0.967 | 23.5", "0.65 | 1.13 | 23.3", "0.9 | 1.684 | 20.7", "1.4 | 2.515 | 12.8", "2.2 | 3.167 | 4.8", "apart | 3.513 | –"]}, "run_times": ["r²SCAN relaxation of the crystal, in VASP (1 atoms): 227 s on 16 vCPUs (AMD EPYC).", "a search of cuts and their faces on the learned potential PET-MAD (8 atoms): 60 s on 16 vCPUs (AMD EPYC).", "r²SCAN relaxation of a slab, in VASP (8 atoms): 139 s on 16 vCPUs (AMD EPYC).", "r²SCAN relaxation of a slab, from a shake, in VASP (8 atoms): 301 s on 16 vCPUs (AMD EPYC).", "a search of faces in a wider cell on the learned potential PET-MAD (32 atoms): 388 s on 16 vCPUs (AMD EPYC).", "r²SCAN relaxation of a slab, in VASP, 2 runs (32 atoms): 767 to 861 s each on 32 vCPUs (AMD EPYC).", "r²SCAN relaxation of a slab, from a shake, in VASP (32 atoms): 2,096 s on 32 vCPUs (AMD EPYC).", "a search of a guest's sites on the learned potential PET-MAD (32 atoms): 59 s on 16 vCPUs (AMD EPYC).", "r²SCAN single point of the closed cell, in VASP, 3 runs (32 atoms): 682 to 889 s each on 32 vCPUs (AMD EPYC, Intel Xeon).", "r²SCAN single point of a slab, in VASP, 4 runs (32 atoms): 613 to 1,375 s each on 32 vCPUs (AMD EPYC).", "r²SCAN single point of a partly opened cut, in VASP, 14 runs (32 atoms): 399 to 800 s each on 32 vCPUs (AMD EPYC, Intel Xeon).", "PBEsol relaxation of the crystal, in VASP (1 atoms): 38 s on 16 vCPUs (AMD EPYC).", "PBEsol single point of the closed cell, in VASP, 2 runs (32 atoms): 482 to 618 s each on 32 vCPUs (AMD EPYC).", "PBEsol single point of a slab, in VASP, 4 runs (32 atoms): 492 to 756 s each on 32 vCPUs (AMD EPYC).", "PBEsol single point of a partly opened cut, in VASP, 2 runs (32 atoms): 341 to 432 s each on 32 vCPUs (AMD EPYC).", "RPBE relaxation of the crystal, in VASP (1 atoms): 43 s on 16 vCPUs (AMD EPYC).", "RPBE single point of the closed cell, in VASP, 2 runs (32 atoms): 410 to 662 s each on 32 vCPUs (AMD EPYC).", "RPBE single point of a slab, in VASP, 4 runs (32 atoms): 543 to 1,238 s each on 32 vCPUs (AMD EPYC).", "RPBE single point of a partly opened cut, in VASP, 2 runs (32 atoms): 307 to 426 s each on 32 vCPUs (AMD EPYC, Intel Xeon).", "r²SCAN+rVV10 single point of the closed cell, in VASP, 2 runs (32 atoms): 572 to 829 s each on 32 vCPUs (AMD EPYC, Intel Xeon).", "r²SCAN+rVV10 single point of a slab, in VASP, 4 runs (32 atoms): 937 to 1,092 s each on 32 vCPUs (AMD EPYC, Intel Xeon).", "r²SCAN+rVV10 single point of a partly opened cut, in VASP, 2 runs (32 atoms): 567 to 972 s each on 32 vCPUs (AMD EPYC).", "r²SCAN relaxation of the crystal with its guest, in VASP (32 atoms): 499 s on 32 vCPUs (Intel Xeon)."]}